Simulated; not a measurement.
{"formula": "Ag(AsF6)F", "space_group": "Imma", "property": "band gap", "method": {"name": "HSE06, without phonons or spin–orbit coupling", "program": "dft", "known_error": "We have no test on such magnets, and in our tests on 44 magnetic insulators of 3d metals HSE06 missed the measured gap by 0.7 eV on average."}, "notes": ["Coordinates of k are in the reciprocal axes of the conventional cell.", "The remaining notes are on the crystal's structure and ground state.", "r²SCAN can choose the wrong magnetic order, or give one to a crystal that really has none."], "structure": {"cell": {"a": 7.554, "b": 11.202, "c": 6.528}, "sites": [["Ag", "4c", 0.25, 0.25, 0.25], ["As", "4a", 0, 0, 0], ["F", "4e", 0, 0.25, 0.3576], ["F", "8h", 0, 0.0011, 0.262], ["F", "16j", 0.1646, 0.1112, 0.9983]], "relaxed_in": "r²SCAN", "starting_structure": "a guess, made by putting other elements into another crystal's structure, and relaxing or resizing it with learned potentials"}, "values": {"band_gap_eV": 3.03, "gap_type": "direct", "valence_top_at": "zone-boundary point k = (0.5, 0, 0.5)", "conduction_bottom_at": "zone-boundary point k = (0.5, 0, 0.5)", "least_direct_gap_eV": 3.03, "sizes_of_the_largest_moments_within_atomic_spheres_μB": {"Ag": 0.59}}, "ground_state": {"method": "r²SCAN", "program": "dft", "energy_above_hull_meV_per_atom": 0, "band_gap_eV": 1.15, "magnetic_order": "antiferromagnetic"}, "notes_on_the_results": {"notes": ["The valence bands are as high at a point near k = (0.5, 0.26, 0.49), to within 0.01 eV."]}, "run_times": {"this_property": ["HSE06 single point with band energies (18 atoms, 36 k-points, bands at 5 k-points, spin-polarised): 82 s on 16 vCPUs (AMD EPYC)."]}}